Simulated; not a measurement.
{"property": "nucleation of a metal on a surface: a small cluster, flat against heaped", "metal": "Sn", "atoms": 3, "substrate": "bare TaC(100)", "series": ["Sn clusters on bare TaC(100), by the number of atoms", "Clusters of 3 atoms on bare TaC(100), by the metal", "Clusters of 3 Sn atoms, by the substrate"], "slab": "The slab was cut from the bulk crystal, with 4 atomic layers. The lowest 2 are held at the bulk's places. Its cell has 104 atoms. ", "method": "Plane-wave PAW DFT, with a dipole correction, a 3×3 k-mesh and 0.15 eV of Gaussian smearing, from which the energies are extrapolated to none. r²SCAN+rVV10 (cutoff 450 eV) chose the structures. RPBE (420 eV) and PBEsol (420 eV) relaxed those again wherever they give a value, with no wider search. All are on r²SCAN+rVV10's lattice. In the DFT code each final energy had a search for lower electronic states with collinear spins, which doesn't try every magnetic order. There is no spin–orbit, zero-point or thermal term, and no vibrations were calculated. The free atom is in each method's lowest state, which needn't be the real atom's.", "search": "The learned potentials PET-MAD-S v1.6.0 and PET-OMat-S v1.0.0 (with D3) and a third one relaxed 390 random, grown and altered starts, and any that split or came within 4.3 Å of its periodic image was dropped. r²SCAN+rVV10 at 450 eV on a 2×2 k-mesh shifted off Γ began to relax 12 of their low structures, and went on with 3, of which 2 had the full settings. A potential also chose some of the relaxations' steps, but every structure here ends on DFT's own forces (at most 0.06 eV/Å, or 0.08 in the other relaxed methods).", "definitions": "A cluster is heaped if an atom sits on top of others, or stands over 1.2 Å above one and clearly further from the slab, so an upright one counts. Any other is called flat, and can be tilted, puckered or even three-dimensional. Either may be a saddle. One under which a bond of the slab has parted counts apart, as reacted. Reactions, alloying and defects weren't searched for. But for their difference, the energies are of the lower of flat and heaped, and a positive binding is a gain.", "known_errors": "This method missed our own marks against measurements. In r²SCAN+rVV10, dimers' binding on metals had a median error of 47% (0.09 eV; always guessing the measured median gives 34%), too strong in 6 of 14, with the right sign in 10 of 11 changes over 0.1 eV. Lone atoms' binding, nearly all on metals, had a median error of 26% (0.53 eV; always guessing the measured median gives 15%), too strong in 21 of 26, with the right sign in 48 of 62 changes over 0.1 eV. Whether the flat cluster of six is the lower gave the observed wetting in 50 of 59 pairs, and wrongly said 'wets' in 9 and 'does not wet' in 0, while guessing that metals alone are wetted gets 50. No nitride, silica or passivated face was among these. A search of twice the effort from another seed, on 25 random pairs of this sort, ended over 0.1 eV lower for 8 of 129 structures and as much higher for 1 (by at most 1.2 eV, or 11% of that one's binding against free atoms). It found 6 forms that the first hadn't, and missed 3. With a denser mesh (and a metal one layer thicker) or a wider sheet, the binding per atom of 12 clusters of four against free atoms moved by at most 0.09 eV (2%). Heaped less flat moved by at most 0.11 eV (10% of its mean size), but for one case whose new search missed the lowest heap, by 2.0 eV.", "doubts": ["Some of these results are doubtful; see the notes after them."], "energies_eV": {"binding per atom, against lone adatoms": {"r²SCAN+rVV10": 0.02, "RPBE": 0.06, "PBEsol": 0.08}, "binding of the last atom, against a lone adatom": {"r²SCAN+rVV10": -0.02, "RPBE": 0.03, "PBEsol": 0.08}, "binding per atom, against free atoms": {"r²SCAN+rVV10": 3.71, "RPBE": 2.92, "PBEsol": 3.87}}, "agreement_on_the_sign": {"binding per atom, against lone adatoms": "too close to tell, as a value is within 0.04 eV of zero"}, "forms_not_found": {"heaped": "Of the heaped structures that r²SCAN+rVV10 followed, 2 became flat."}, "structures_in_r²SCAN+rVV10": {"surface_cell_ang": [[11.35, 0.0], [0.0, 11.35]], "flat": {"shape": "a line", "raised_atoms": 0, "distances_between_neighbours_ang": [3.21, 3.21], "each_atom's_nearest_in_the_slab_ang": ["C 2.23", "C 2.27", "C 2.23"], "heights_over_the_clean_slab's_highest_atom_but_H_ang": [2.12, 2.22, 2.12], "largest_move_of_a_slab_atom_but_H_ang": 0.1, "bader_charge_e": 0.39, "atoms'_Hirshfeld_moments_muB": [0.0, 0.0, 0.0], "moment_of_the_cell_muB": 0.0, "work_function_eV": 3.99, "binding_within_the_cluster_lifted_off_and_frozen_eV": 3.75, "binding_of_that_frozen_cluster_to_the_slab_eV": 7.39, "distance_to_its_periodic_image_ang": 7.0, "atoms_from_its_middle_ang": ["Sn -2.66 1.79 -0.03", "Sn 0.00 0.00 0.07", "Sn 2.66 -1.79 -0.03"], "nearest_slab_atoms_ang": ["C -2.61 1.74 -2.26", "C 2.61 -1.74 -2.26", "C 0.00 0.00 -2.21", "Ta -3.07 3.97 -2.30", "Ta 3.07 -3.98 -2.30", "Ta -4.85 1.32 -2.30", "Ta 4.85 -1.32 -2.30", "Ta 0.40 -2.25 -2.27", "Ta -0.40 2.25 -2.27", "Ta 2.24 0.49 -2.27", "Ta -2.23 -0.49 -2.27"]}}, "lone_adatom": {"binding_against_the_free_atom_eV": {"r²SCAN+rVV10": 3.69, "RPBE": 2.86, "PBEsol": 3.79}, "in_r²SCAN+rVV10": {"each_atom's_nearest_in_the_slab_ang": ["C 2.21"], "heights_over_the_clean_slab's_highest_atom_but_H_ang": [2.08], "largest_move_of_a_slab_atom_but_H_ang": 0.13, "bader_charge_e": 0.0, "atoms'_Hirshfeld_moments_muB": [0.0], "moment_of_the_cell_muB": 0.0, "work_function_eV": 3.93}}, "free_atom's_unpaired_electrons": {"r²SCAN+rVV10": 2.0, "RPBE": 2.0, "PBEsol": 2.0}, "clean_slab_in_r²SCAN+rVV10": {"work_function_eV": 3.57}, "other_runs": "Those of the lone adatom, the clean slab and the other references are in this pair's record of two atoms, and each smaller cluster's in its own.", "notes_on_the_results": {"doubts": ["The program questioned the state or energy of the free atom in PBEsol (fractionally_occupied_shell)."]}, "run_times": ["relaxations with a learned potential, and not DFT, 3 runs (107 atoms): 1 to 12 s each on one shared H100.", "search for a cluster's structures on the learned potential PET-MAD-S v1.6.0 (107 atoms): 638 s on 8 vCPUs (AMD EPYC).", "search for a cluster's structures on the learned potential PET-OMat-S v1.0.0 (107 atoms): 392 s on 8 vCPUs (AMD EPYC).", "r²SCAN+rVV10 points of a first look at a cluster, in the DFT code, 3 runs (107 atoms): 12 to 16 s each on one H100.", "r²SCAN+rVV10 points of a first look at a cluster (first steps chosen on PET-MAD-S v1.6.0, corrected to them), in the DFT code, 5 runs (107 atoms): 20 s each on one H100.", "r²SCAN+rVV10 points of a first look at a cluster (first steps chosen on PET-OMat-S v1.0.0, corrected to them), in the DFT code, 4 runs (107 atoms): 18 to 20 s each on one H100.", "r²SCAN+rVV10 points that relax a cluster (first steps chosen on PET-MAD-S v1.6.0, corrected to them), in the DFT code, 3 runs (107 atoms): 23 to 43 s each on one H100.", "r²SCAN+rVV10 points that relax a cluster, with the search for lower states (first steps chosen on PET-MAD-S v1.6.0, corrected to them), in the DFT code, 2 runs (107 atoms): 57 to 61 s each on one H100.", "RPBE points that relax a cluster, with the search for lower states (first steps chosen on PET-MAD-S v1.6.0, corrected to them), in the DFT code (107 atoms): 42 s on one H100.", "PBEsol points that relax a cluster, with the search for lower states (first steps chosen on PET-MAD-S v1.6.0, corrected to them), in the DFT code (107 atoms): 37 s on one H100.", "r²SCAN+rVV10 single points of a cluster lifted off its slab, with the search for lower states, in the DFT code (3 atoms): 14 s on one H100."]}